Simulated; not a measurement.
{"series": "Adsorption of SiH3(NMe2) on monoclinic HfO₂(-111)", "what_changes": "how the surface is ended", "about": "These values are gathered from the members' own records, and the series may have further members that aren't given here. A pair of members is compared in the methods that have both. The methods disagree on it if two put it in opposite orders, each by more than any stated margin, and it's otherwise too close to tell if one is within that margin. Signs are counted likewise. A percentage is null where the mean size is within the margin. Agreement between methods doesn't show that they're right.", "quantities": [{"quantity": "adsorption energy, in eV", "methods_and_checks": ["Plane-wave PAW DFT, with one adsorbate in a periodic slab's cell. A learned potential proposed the poses, r²SCAN+rVV10 relaxed the best, and the other functionals took its lowest structure, which they relaxed again on metals and left as it was elsewhere, so another form may be lower in them. Each value is for the lowest structure found in which the adsorbate stays whole, counted from the clean slab and the free adsorbate, and is negative for binding. A member that reacted in every start, or in effect in its lowest structure, is missing. Reactions weren't searched for and no barrier was calculated, so a member with no remark on a lower product may be only metastable too. Members can also differ in their cell, as each one's coverage shows, and unlike surfaces in their slab's thickness and in how fully they're ended."], "members": [{"member": "bare monoclinic HfO₂(-111)", "note": "0.8 per nm²; N bonded to the surface's Hf at 2.37 Å; its class is unchecked against measurements", "r²SCAN+rVV10": -1.87, "rev-vdW-DF2": -1.45, "RPBE-D3": -1.27, "HSE06-D3": -2.05, "ωB97M-V": -1.9}, {"member": "chlorinated monoclinic HfO₂(-111), with 2.3 terminal Cl and 6.9 bridging Cl per nm²", "note": "0.8 per nm²; no bond to the surface; its class is unchecked against measurements", "r²SCAN+rVV10": -0.43, "rev-vdW-DF2": -0.4, "RPBE-D3": -0.43, "HSE06-D3": -0.55, "ωB97M-V": -0.51}, {"member": "fluorinated monoclinic HfO₂(-111), with 18.3 F per nm²", "note": "0.8 per nm²; N bonded to the surface's Hf at 2.42 Å, with 5 Hf–F bonds of the slab opened; counted from a metastable form of the clean slab; its class is unchecked against measurements", "r²SCAN+rVV10": -0.87, "rev-vdW-DF2": -0.61, "RPBE-D3": -0.35, "HSE06-D3": -0.92, "ωB97M-V": -1.02}, {"member": "hydroxylated monoclinic HfO₂(-111), with 2.3 terminal OH and 2.3 bridging OH per nm²", "note": "0.8 per nm²; H bonded to the surface's Hf at 2.08 Å; its class is unchecked against measurements", "r²SCAN+rVV10": -1.53, "rev-vdW-DF2": -1.1, "RPBE-D3": -0.95, "HSE06-D3": -1.71, "ωB97M-V": -1.52}, {"member": "hydroxylated monoclinic HfO₂(-111), with 2.3 terminal OH, 2.3 bridging OH and 2.3 H₂O per nm²", "note": "0.8 per nm²; N bonded to the surface's Hf at 2.37 Å; its class is unchecked against measurements", "r²SCAN+rVV10": -1.01, "rev-vdW-DF2": -0.61, "RPBE-D3": -0.55, "HSE06-D3": -1.15, "ωB97M-V": -1.01}], "agreement": {"margin": 0.05, "all methods": {"on_each_member's_sign": {"agree": 5, "disagree": 0}, "on_each_pair's_order": {"agree": 8, "disagree": 1, "too_close_to_tell": 1}}, "rev-vdW-DF2 against r²SCAN+rVV10": {"on_each_member's_sign": {"agree": 5, "disagree": 0}, "on_each_pair's_order": {"agree": 9, "disagree": 0, "too_close_to_tell": 1}, "mean_difference": 0.308, "mean_absolute_difference_as_percent_of_the_mean_size": 27.0, "mean_absolute_difference_in_changes_between_members_as_percent_of_their_mean_size": 27.1}, "RPBE-D3 against r²SCAN+rVV10": {"on_each_member's_sign": {"agree": 5, "disagree": 0}, "on_each_pair's_order": {"agree": 9, "disagree": 1}, "mean_difference": 0.432, "mean_absolute_difference_as_percent_of_the_mean_size": 37.8, "mean_absolute_difference_in_changes_between_members_as_percent_of_their_mean_size": 37.3}, "HSE06-D3 against r²SCAN+rVV10": {"on_each_member's_sign": {"agree": 5, "disagree": 0}, "on_each_pair's_order": {"agree": 10, "disagree": 0}, "mean_difference": -0.134, "mean_absolute_difference_as_percent_of_the_mean_size": 11.7, "mean_absolute_difference_in_changes_between_members_as_percent_of_their_mean_size": 9.0}, "ωB97M-V against r²SCAN+rVV10": {"on_each_member's_sign": {"agree": 5, "disagree": 0}, "on_each_pair's_order": {"agree": 9, "disagree": 0, "too_close_to_tell": 1}, "mean_difference": -0.05, "mean_absolute_difference_as_percent_of_the_mean_size": 4.7, "mean_absolute_difference_in_changes_between_members_as_percent_of_their_mean_size": 11.3}}}]}